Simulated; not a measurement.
{"formula": "BaCu5Al2", "space_group": "Immm", "property": "orbital make-up of the electronic states", "method": {"name": "r²SCAN, with Löwdin's projections of the states", "program": "our DFT code", "known_error": "In our tests on 61 crystals, our DFT code and VASP agreed within 0.05 eV on a centre and 1 point on a share nine times in ten, but another choice of orbitals often changes a share by 10 to 60% of itself, and typically moves a centre by 0.1 eV, or by 0.3 for an early metal's d and 0.7 for a metal's p."}, "notes": ["Our DFT code projects the states on free atoms' orbitals, made orthogonal by Löwdin's method, and our own script averages over energy, so counts and shares are approximate.", "A shell's centre is the mean energy of the middle 80% of its filled states, over all its element's atoms, and its marks are the means around their 10% and 90% points. Its count includes its share of the bonds, so a formally empty shell has one too.", "Energies are from the Fermi level, and states are counted down to −12 eV, or −17 for Ba 5p and Al 3p. A shell may have gaps between its marks, so its centre is a mean and needn't be a level. Weight in a distant band can pull a mark far out, and the centre too.", "Densities of states are of both spins, and are converged to about 5%, except beside narrow peaks and in dips. Those at the Fermi level are averaged over about 0.1 eV, so beside a steep edge they take in its tail.", "The rest of the states lies in shells that aren't named, such as most elements' outer s, or in no orbital, as between the atoms. Most metals' empty p shells aren't projected on, so their neighbours' counts and shares take in part of that weight.", "The empty d shell of Ba is projected on for the shares, and not for the counts.", "The d shell of Ba is wide enough to take in part of the neighbours' states, so its weight at the Fermi level can be too high.", "These states are calculated without spin–orbit coupling, which would split Ba 5p."], "values": {"filled_shells": {"Ba 5p": {"electrons_per_atom": 6.0, "centre_eV": -13.13, "lower_mark_eV": -13.3, "upper_mark_eV": -11.7}, "Cu 3d": {"electrons_per_atom": 9.8, "centre_eV": -3.07, "lower_mark_eV": -4.1, "upper_mark_eV": -2.3}, "Al 3p": {"electrons_per_atom": 2.7, "centre_eV": -2.62, "lower_mark_eV": -6.1, "upper_mark_eV": -0.3}}, "states_at_the_fermi_level_per_eV_per_atom": 0.48, "mean_states_per_eV_per_atom_in_ranges_from_the_fermi_level": {"−1.5 to 0 eV": 0.46, "−0.3 to 0 eV": 0.49, "0 to 0.3 eV": 0.45, "0 to 1.5 eV": 0.39}, "shares_at_the_fermi_level_percent": {"Al 3p": 40, "Ba 5d": 20, "Cu 3d": 14, "the rest": 26}, "states_at_the_fermi_level_per_eV_per_atom_of_its_element": {"Ba 5d": 0.78, "Cu 3d": 0.1, "Al 3p": 0.77}}, "structure": {"cell": {"a": 4.082, "b": 6.675, "c": 10.233}, "sites": [["Ba", "2a", 0, 0, 0], ["Cu", "2d", 0.5, 0, 0.5], ["Cu", "8l", 0, 0.1771, 0.3666], ["Al", "4j", 0.5, 0, 0.2635]], "relaxed_in": "r²SCAN", "starting_structure": "a guess, made by putting other elements into a known structure and scaling its cell"}, "ground_state": {"method": "r²SCAN", "program": "our DFT code", "energy_above_hull_meV_per_atom": 219, "magnetic_order": "none"}, "notes_on_the_results": {"notes": ["Within 1.5 eV of the Fermi level the density of states, per eV and atom and averaged over about 0.1 eV, is highest (0.57) at −1.15 eV. Within 1.5 eV of the Fermi level it is lowest (0.29) at the upper end of that range."]}, "run_times": {"this_property": ["Our DFT code, r²SCAN single point with density of states, 2 runs (8 atoms, 10×10×10 k-mesh, 19×19×19 k-mesh for the density of states): 73 to 93 s each on 16 vCPUs (Intel Xeon).", "Of these, the runs added for the analysis of the shells (methods run: r²SCAN) used 25 vCPU-minutes.", "Of these, the runs added for the analysis of the Fermi level (methods run: r²SCAN) used 19 vCPU-minutes.", "A calculation may also rest on runs that weren't added for it."]}}